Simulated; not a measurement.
{"material": "Pnma YScO₃(100) on I4/m Ga₂Te₅(101)", "family": "junctions of semiconductors and insulators", "design": {"substrate": "Ga2Te5", "film": "YScO3", "fit": 1}, "method": "One abrupt interface between two stoichiometric slabs in vacuum, at 0 K, with the film strained to the substrate. Indices are on the axes of each space group's standard setting. Each crystal was relaxed beforehand in r²SCAN+rVV10 in VASP. The learned potential PET-MAD ranked its faces and endings, and with D3 chose the arrangement, and but for magnetic metals and some other magnets set the film's thinning and inner displacements and each slab's far face, which DFT holds as they are. r²SCAN+rVV10 in our DFT code (PAW, 480 eV, dipole correction) relaxed up to 6 Å on each side of the interface, and the same atoms of each slab alone, for up to three pairs of endings. The values are those of the pair with the highest work of separation less the cost of its two cuts, which is the potential's less what the bare slabs gain in DFT. Band edges are those of the unstrained bulk crystals in HSE06, plus any spin–orbit shift from r²SCAN in VASP, lined up by the atoms' potentials in each slab's middle, and followed to the interface along any field there.", "check_against_measurements": {"summary": "The valence offsets were compared with published measurements on 103 pairs, whatever face was measured, and the conduction offsets on 40, many of them derived from measured gaps. They were 0.91 and 0.93 eV off (root mean square). Half of the valence offsets were within 0.38 eV, but 19 missed by over 1 eV, and the worst by 3.9 eV. Sorted afterwards, those with a face that is said to be made neutral by a partly filled plane, or with a warning of a field, did no better than predicting no change, and those with a gap of over 6 eV were about 1.2 eV off. The work and the dipole are unchecked. About a fifth of the library was added after this comparison: most of its magnets, ordered alloys and semimetals, every crystal of over 24 atoms, and those with Pr, Nd or a noble gas.", "properties": {"valence offset": {"bar": "missed, with a mean error in a change of 0.92 eV, against a bar of 0.35 and 1.76 for predicting no change", "least_change_taken_as_resolved": "0.95 eV"}, "conduction offset": {"bar": "missed, with a mean error in a change of 0.70 eV, against a bar of 0.35 and 1.42 for predicting no change", "least_change_taken_as_resolved": "0.95 eV"}}}, "warnings": ["Nothing tests how far the two crystals would react in time, or whether this interface could be grown. Other faces, endings or oxygen contents can give very different values."], "substrate": {"formula": "Ga2Te5", "space_group": "I4/m", "lattice_lengths_A": [8.016, 8.016, 6.861], "face": "(101)", "cells_in_the_ending": 1, "outer_planes_before_relaxing": "Te, Ga at 0.4 Å, Te at 0.8 Å, Te at 1.7 Å", "on_the_relaxed_bare_face": "each element's outermost atom lies at a depth of 0.0 Å for Te and 1.4 Å for Ga", "hse06_gap_eV": 1.5, "r2scan_rvv10_gap_without_spin_orbit_coupling_eV": 1.18, "spin_orbit_coupling_included": true, "bare_ionisation_energy_eV": 5.44, "bare_electron_affinity_eV": 3.94}, "film": {"formula": "YScO3", "space_group": "Pnma", "lattice_lengths_A": [5.715, 7.888, 5.417], "face": "(100)", "cells_in_the_ending": 1, "outer_planes_before_relaxing": "O₂, YO at 0.8 Å, Sc₂ at 1.1 Å, YO at 1.4 Å", "on_the_relaxed_bare_face": "each element's outermost atom lies at a depth of 0.0 Å for O, 0.6 Å for Y and 0.8 Å for Sc", "note": "The lattice lengths are the unstrained crystal's, and the bare levels the strained film's.", "hse06_gap_eV": 6.3, "r2scan_rvv10_gap_without_spin_orbit_coupling_eV": 5.03, "spin_orbit_coupling_included": true, "bare_ionisation_energy_eV": 7.05, "bare_electron_affinity_eV": 0.75}, "fit": "2 cells of YScO₃(100) on 2 of Ga₂Te₅(101), with [010] along [010], in 84.6 Å² and 210 atoms; the film is strained by +1.6% and −2.6% in the plane and +0.4% along its normal", "values": {"valence_offset_eV": -2.5, "conduction_offset_eV": 2.31, "work_of_separation_J_per_m2": 0.87, "shortest_distance_across_A": 1.86, "interface_dipole_eV": -0.89, "alignment": "straddling (type I), with the lower conduction edge in Ga₂Te₅ and the higher valence edge in Ga₂Te₅"}, "standard_errors": {}, "definitions": {"valence_offset_eV": "The film's valence edge less the substrate's.", "conduction_offset_eV": "The film's conduction edge less the substrate's.", "work_of_separation_J_per_m2": "The energy to part the interface into two relaxed slabs, with the film still strained.", "shortest_distance_across_A": "The shortest distance between an atom of the substrate and one of the film.", "interface_dipole_eV": "How far joining raises the film's levels against the substrate's, from where a common vacuum level puts them."}, "search": ["the learned potential PET-MAD, with D3's dispersion, relaxed 32 placings, and has a work of separation of 0.94 J/m² for this one", "Ga₂Te₅ ends, before relaxing and in one cell of its face, in Te, Ga at 0.4 Å, Te at 0.8 Å, Te at 1.7 Å", "YScO₃ ends, before relaxing and in one cell of its face, in O₂, YO at 0.8 Å, Sc₂ at 1.1 Å, YO at 1.4 Å"], "other_endings": [], "bonding": "shortest distance across 1.86 Å (O–Ga, the film's atom first); contacts within 1.17 times their covalent radii and 0.7 Å of both atoms' shortest: O–Ga 2.4 per nm² at 1.86–1.90 Å, Y–Te 2.4 per nm² at 3.19–3.30 Å, Sc–Te 2.4 per nm² at 3.23–3.24 Å", "structure": {"cell_A": [[-4.849, 6.383, 0.0], [-8.402, -6.383, 0.0], [0.0, 0.0, 60.48]], "symbols": "Te Ga Te Te Te Ga Te Te Ga Te Te Te Ga Te Te Ga Te Te Te Ga Te Te Ga Te Te Te Ga Te Te Ga Te Te Te Ga Te Te Ga Te Te Te Ga Te Te Ga Te Te Te Ga Te Te Ga Te Te Te Ga Te Te Ga Te Te Te Ga Te Te Ga Te Te Te Ga Te O O Y O Sc Sc O Y O O O O Y O Sc Sc O Y O O O O Y O Sc Sc O Y O O O O Y O Sc Sc O Y O O O O Y O Sc Sc O Y O O O O Y O Sc Sc O Y O O O O Y O Sc Sc O Y O O O O Y O Sc Sc O Y O O O O Y O Sc Sc O Y O O O O Y O Sc Sc O Y O O O O Y O Sc Sc O Y O O O O Y O Sc Sc O Y O O O O Y O Sc Sc O Y O O O O Y O Sc Sc O Y O O", "substrate_atoms": 70, "positions_from_the_learned_potential_A": [[-11.58, -1.9, 7.68], [-4.32, 2.76, 9.12], [-8.48, -4.59, 8.68], [-9.39, -1.82, 9.48], [-3.3, 0.95, 10.71], [-5.91, 0.62, 10.94], [-4.94, 4.56, 11.35], [-8.64, -4.7, 13.18], [-7.68, -0.8, 13.6], [-10.29, -1.07, 13.93], [-4.37, 1.71, 14.9], [-5.07, 4.5, 15.86], [-9.46, -2.15, 16.2], [-1.87, 1.75, 16.62], [-10.42, -1.02, 18.39], [-2.83, 2.88, 18.81], [-5.44, 2.61, 19.15], [-7.92, -0.98, 20.11], [-2.0, 1.8, 21.08], [-4.61, 1.53, 21.41], [-12.05, -0.95, 21.83], [-5.57, 2.67, 23.6], [-6.39, 0.18, 24.02], [-9.0, -0.09, 24.36], [-3.07, 2.7, 25.32], [-12.18, -0.9, 26.29], [-8.16, -1.17, 26.63], [-8.98, -3.65, 27.04], [-9.23, -0.01, 28.71], [-9.94, -2.48, 29.21], [-4.09, 3.54, 29.81], [-6.58, 0.06, 30.37], [-8.88, -3.57, 31.36], [-2.97, 2.32, 31.96], [-4.31, 0.09, 32.08], [-4.95, -1.9, 7.68], [-6.09, -3.63, 9.12], [-6.7, 1.8, 8.68], [-2.77, -1.82, 9.48], [-9.92, 0.95, 10.71], [-7.69, -5.76, 10.94], [-6.72, -1.83, 11.35], [-6.87, 1.68, 13.18], [-1.06, -0.8, 13.6], [-3.67, -1.07, 13.93], [-6.15, -4.67, 14.9], [-6.85, -1.88, 15.86], [-2.83, -2.15, 16.2], [-8.5, 1.75, 16.62], [-3.79, -1.02, 18.39], [-4.61, -3.5, 18.81], [-7.22, -3.77, 19.15], [-1.3, -0.98, 20.11], [-8.62, 1.8, 21.08], [-6.39, -4.85, 21.41], [-5.42, -0.95, 21.83], [-7.35, -3.72, 23.6], [-13.01, 0.18, 24.02], [-2.37, -0.09, 24.36], [-4.85, -3.68, 25.32], [-5.55, -0.9, 26.29], [-1.54, -1.17, 26.63], [-7.2, 2.73, 27.04], [-2.43, -0.03, 28.83], [-3.3, -2.47, 29.22], [-5.89, -2.77, 29.7], [-13.15, -0.06, 30.46], [-7.21, 2.82, 31.56], [-5.0, -3.75, 32.01], [-10.69, 0.09, 32.21], [-8.47, 3.62, 52.8], [-6.2, 0.64, 52.8], [-5.4, -1.43, 52.14], [-9.55, 0.45, 52.31], [-8.94, -1.47, 51.95], [-6.39, -4.84, 51.95], [-3.72, -0.15, 51.83], [-7.88, 1.72, 51.76], [-5.46, -3.28, 50.81], [-7.19, -0.99, 50.81], [-7.45, 3.89, 50.2], [-5.67, 1.54, 50.2], [-7.42, -2.97, 49.52], [-8.43, 1.3, 49.5], [-6.7, 0.12, 49.14], [-4.25, -3.11, 49.14], [-4.93, -1.08, 48.89], [-5.89, 3.23, 48.74], [-5.88, -3.6, 47.98], [-7.62, -1.31, 47.98], [-7.96, 3.48, 47.39], [-6.21, 1.17, 47.39], [-5.55, -1.56, 46.66], [-9.44, 0.53, 46.59], [-8.77, -1.47, 46.27], [-6.34, -4.67, 46.27], [-3.89, -0.28, 45.95], [-7.77, 1.8, 45.89], [-5.37, -3.24, 45.16], [-7.12, -0.93, 45.15], [-7.45, 3.85, 44.52], [-5.69, 1.55, 44.52], [-7.45, -2.99, 43.79], [-8.41, 1.31, 43.72], [-6.67, 0.12, 43.4], [-4.24, -3.07, 43.4], [-4.92, -1.07, 43.08], [-5.88, 3.23, 43.02], [-5.89, -3.62, 42.28], [-7.64, -1.31, 42.29], [-7.96, 3.48, 41.65], [-6.21, 1.17, 41.65], [-5.55, -1.56, 40.92], [-9.44, 0.53, 40.85], [-8.77, -1.47, 40.53], [-6.34, -4.67, 40.53], [-3.89, -0.28, 40.21], [-7.77, 1.8, 40.15], [-5.37, -3.24, 39.42], [-7.12, -0.93, 39.41], [-7.47, 3.86, 38.8], [-5.71, 1.58, 38.8], [-7.45, -2.98, 38.06], [-8.41, 1.31, 37.97], [-6.66, 0.13, 37.71], [-4.24, -3.06, 37.66], [-4.95, -1.08, 37.39], [-5.91, 3.26, 37.29], [-5.9, -3.55, 36.53], [-7.71, -1.29, 36.6], [-7.92, 3.42, 35.93], [-6.12, 1.17, 35.96], [-5.56, -1.44, 35.17], [-9.49, 0.56, 35.17], [-8.67, -1.48, 34.81], [-6.35, -4.55, 34.86], [-3.76, -0.23, 34.89], [-7.79, 1.62, 34.56], [-5.08, -3.24, 33.79], [-7.17, -0.48, 34.02], [-12.67, 0.43, 52.8], [-10.4, -2.55, 52.8], [-9.6, -4.62, 52.14], [-5.35, 3.64, 52.31], [-4.74, 1.72, 51.95], [-2.19, -1.65, 51.95], [-7.92, -3.35, 51.83], [-12.08, -1.48, 51.76], [-1.26, -0.09, 50.81], [-2.99, 2.2, 50.81], [-11.65, 0.7, 50.2], [-9.87, -1.65, 50.2], [-3.22, 0.22, 49.52], [-4.23, 4.49, 49.5], [-10.9, -3.07, 49.14], [-8.46, -6.3, 49.14], [-9.13, -4.27, 48.89], [-10.09, 0.04, 48.74], [-1.68, -0.41, 47.98], [-3.42, 1.88, 47.98], [-12.16, 0.28, 47.39], [-10.41, -2.02, 47.39], [-1.35, 1.63, 46.66], [-5.24, 3.72, 46.59], [-4.56, 1.72, 46.27], [-2.14, -1.47, 46.27], [-8.09, -3.47, 45.95], [-11.98, -1.39, 45.89], [-1.17, -0.04, 45.16], [-2.92, 2.26, 45.15], [-11.65, 0.66, 44.52], [-9.89, -1.64, 44.52], [-3.25, 0.2, 43.79], [-4.21, 4.5, 43.72], [-10.87, -3.07, 43.4], [-8.44, -6.26, 43.4], [-9.12, -4.26, 43.08], [-10.08, 0.04, 43.02], [-1.69, -0.43, 42.28], [-3.44, 1.88, 42.29], [-12.16, 0.28, 41.65], [-10.41, -2.02, 41.65], [-1.35, 1.63, 40.92], [-5.24, 3.72, 40.85], [-4.56, 1.72, 40.53], [-2.14, -1.47, 40.53], [-8.09, -3.47, 40.21], [-11.98, -1.39, 40.15], [-1.17, -0.04, 39.42], [-2.92, 2.26, 39.41], [-11.64, 0.65, 38.81], [-9.88, -1.65, 38.8], [-3.25, 0.18, 38.04], [-4.19, 4.5, 37.95], [-10.84, -3.06, 37.66], [-8.43, -6.25, 37.7], [-9.11, -4.27, 37.33], [-10.07, 0.01, 37.29], [-1.64, -0.61, 36.68], [-3.38, 1.9, 36.53], [-12.11, 0.35, 35.96], [-10.42, -1.95, 35.91], [-9.67, -4.71, 35.13], [-5.37, 3.58, 35.01], [-4.44, 1.68, 34.86], [-2.14, -1.38, 34.87], [-8.04, -3.42, 34.58], [-3.79, 4.99, 34.56], [-0.8, -0.16, 34.05], [-2.97, 2.77, 33.8]], "relaxed_positions_A": [[-11.58, -1.9, 7.68], [-4.32, 2.76, 9.12], [-8.48, -4.59, 8.68], [-9.39, -1.82, 9.48], [-3.3, 0.95, 10.71], [-5.91, 0.62, 10.94], [-4.94, 4.56, 11.35], [-8.64, -4.7, 13.18], [-7.68, -0.8, 13.6], [-10.29, -1.07, 13.93], [-4.37, 1.71, 14.9], [-5.07, 4.5, 15.86], [-9.46, -2.15, 16.2], [-1.87, 1.75, 16.62], [-10.42, -1.02, 18.39], [-2.83, 2.88, 18.81], [-5.44, 2.61, 19.15], [-7.92, -0.98, 20.11], [-2.0, 1.8, 21.08], [-4.61, 1.53, 21.41], [-12.05, -0.95, 21.83], [-5.57, 2.67, 23.6], [-6.39, 0.18, 24.02], [-9.0, -0.09, 24.36], [-3.07, 2.7, 25.32], [-12.18, -0.9, 26.29], [-8.16, -1.17, 26.63], [-8.98, -3.65, 27.04], [-9.24, 0.0, 28.7], [-9.93, -2.47, 29.21], [-4.07, 3.54, 29.78], [-6.58, 0.05, 30.37], [-8.88, -3.57, 31.36], [-2.98, 2.33, 31.95], [-4.29, 0.09, 32.06], [-4.95, -1.9, 7.68], [-6.09, -3.63, 9.12], [-6.7, 1.8, 8.68], [-2.77, -1.82, 9.48], [-9.92, 0.95, 10.71], [-7.69, -5.76, 10.94], [-6.72, -1.83, 11.35], [-6.87, 1.68, 13.18], [-1.06, -0.8, 13.6], [-3.67, -1.07, 13.93], [-6.15, -4.67, 14.9], [-6.85, -1.88, 15.86], [-2.83, -2.15, 16.2], [-8.5, 1.75, 16.62], [-3.79, -1.02, 18.39], [-4.61, -3.5, 18.81], [-7.22, -3.77, 19.15], [-1.3, -0.98, 20.11], [-8.62, 1.8, 21.08], [-6.39, -4.85, 21.41], [-5.42, -0.95, 21.83], [-7.35, -3.72, 23.6], [-13.01, 0.18, 24.02], [-2.37, -0.09, 24.36], [-4.85, -3.68, 25.32], [-5.55, -0.9, 26.29], [-1.54, -1.17, 26.63], [-7.2, 2.73, 27.04], [-2.44, -0.02, 28.82], [-3.28, -2.47, 29.22], [-5.87, -2.76, 29.7], [-13.17, -0.04, 30.45], [-7.22, 2.83, 31.55], [-5.0, -3.76, 32.01], [-10.69, 0.08, 32.19], [-8.47, 3.62, 52.81], [-6.2, 0.64, 52.81], [-5.4, -1.43, 52.16], [-9.55, 0.45, 52.32], [-8.95, -1.47, 51.96], [-6.39, -4.84, 51.96], [-3.72, -0.15, 51.84], [-7.88, 1.72, 51.77], [-5.46, -3.27, 50.82], [-7.2, -0.99, 50.82], [-7.46, 3.89, 50.22], [-5.67, 1.55, 50.22], [-7.43, -2.97, 49.54], [-8.43, 1.3, 49.51], [-6.71, 0.12, 49.15], [-4.26, -3.1, 49.15], [-4.93, -1.07, 48.9], [-5.89, 3.23, 48.75], [-5.88, -3.6, 48.0], [-7.62, -1.31, 47.99], [-7.97, 3.48, 47.4], [-6.21, 1.18, 47.4], [-5.56, -1.55, 46.67], [-9.45, 0.53, 46.6], [-8.77, -1.47, 46.28], [-6.35, -4.66, 46.29], [-3.89, -0.28, 45.97], [-7.78, 1.8, 45.9], [-5.37, -3.23, 45.17], [-7.12, -0.93, 45.17], [-7.45, 3.86, 44.53], [-5.7, 1.55, 44.53], [-7.46, -2.98, 43.8], [-8.42, 1.31, 43.73], [-6.67, 0.12, 43.41], [-4.25, -3.07, 43.41], [-4.92, -1.07, 43.1], [-5.88, 3.23, 43.03], [-5.89, -3.61, 42.3], [-7.64, -1.31, 42.3], [-7.97, 3.48, 41.66], [-6.21, 1.18, 41.66], [-5.56, -1.55, 40.93], [-9.45, 0.53, 40.86], [-8.77, -1.47, 40.54], [-6.35, -4.66, 40.55], [-3.89, -0.28, 40.23], [-7.78, 1.8, 40.16], [-5.37, -3.23, 39.43], [-7.12, -0.93, 39.43], [-7.47, 3.86, 38.81], [-5.71, 1.58, 38.81], [-7.46, -2.97, 38.07], [-8.42, 1.32, 37.99], [-6.67, 0.13, 37.71], [-4.25, -3.07, 37.66], [-4.96, -1.08, 37.4], [-5.92, 3.26, 37.29], [-5.9, -3.55, 36.54], [-7.72, -1.28, 36.62], [-7.93, 3.42, 35.94], [-6.13, 1.18, 35.98], [-5.57, -1.45, 35.18], [-9.5, 0.56, 35.19], [-8.69, -1.47, 34.82], [-6.36, -4.55, 34.86], [-3.77, -0.24, 34.92], [-7.81, 1.62, 34.56], [-5.07, -3.26, 33.79], [-7.18, -0.47, 34.04], [-12.67, 0.43, 52.81], [-10.41, -2.55, 52.81], [-9.6, -4.62, 52.16], [-5.35, 3.64, 52.32], [-4.75, 1.72, 51.96], [-2.19, -1.64, 51.96], [-7.92, -3.34, 51.84], [-12.09, -1.47, 51.77], [-1.26, -0.08, 50.82], [-2.99, 2.2, 50.82], [-11.66, 0.7, 50.22], [-9.88, -1.65, 50.22], [-3.23, 0.23, 49.54], [-4.23, 4.49, 49.51], [-10.91, -3.07, 49.15], [-8.46, -6.29, 49.15], [-9.13, -4.26, 48.9], [-10.09, 0.04, 48.75], [-1.68, -0.41, 48.0], [-3.42, 1.88, 47.99], [-12.17, 0.29, 47.4], [-10.42, -2.02, 47.4], [-1.36, 1.64, 46.67], [-5.25, 3.72, 46.6], [-4.57, 1.72, 46.28], [-2.14, -1.47, 46.29], [-8.09, -3.47, 45.97], [-11.98, -1.39, 45.9], [-1.17, -0.04, 45.17], [-2.92, 2.26, 45.17], [-11.65, 0.67, 44.53], [-9.9, -1.64, 44.53], [-3.26, 0.21, 43.8], [-4.22, 4.51, 43.73], [-10.87, -3.07, 43.41], [-8.45, -6.26, 43.41], [-9.12, -4.26, 43.1], [-10.08, 0.04, 43.03], [-1.69, -0.42, 42.3], [-3.44, 1.88, 42.3], [-12.17, 0.29, 41.66], [-10.42, -2.02, 41.66], [-1.36, 1.64, 40.93], [-5.25, 3.72, 40.86], [-4.57, 1.72, 40.54], [-2.14, -1.47, 40.55], [-8.09, -3.47, 40.23], [-11.98, -1.39, 40.16], [-1.17, -0.04, 39.43], [-2.92, 2.26, 39.43], [-11.64, 0.65, 38.82], [-9.88, -1.65, 38.81], [-3.26, 0.17, 38.04], [-4.19, 4.5, 37.96], [-10.85, -3.06, 37.67], [-8.43, -6.25, 37.7], [-9.12, -4.27, 37.34], [-10.08, 0.01, 37.3], [-1.64, -0.62, 36.69], [-3.39, 1.9, 36.54], [-12.11, 0.35, 35.98], [-10.43, -1.96, 35.92], [-9.68, -4.7, 35.15], [-5.39, 3.57, 35.02], [-4.45, 1.67, 34.87], [-2.15, -1.38, 34.88], [-8.04, -3.41, 34.6], [-3.81, 4.98, 34.57], [-0.81, -0.16, 34.08], [-2.98, 2.77, 33.8]], "largest_force_eV_per_A": 0.047}, "run_times": ["structure search with the learned potential PET-MAD and D3 (210 atoms): 621 s on 16 vCPUs (AMD EPYC).", "r²SCAN+rVV10 potentials and edges of a bulk crystal in our DFT code, 2 runs (7 to 20 atoms): 7 to 13 s each on 16 vCPUs (AMD EPYC, Intel Xeon).", "HSE06 band edges of a bulk crystal in our DFT code (7 atoms): 8 s on 16 vCPUs (AMD EPYC).", "HSE06 band edges of a bulk crystal in our DFT code (20 atoms): 14 s on 60 vCPUs (AMD EPYC).", "r²SCAN+rVV10 relaxation of a slab in our DFT code, 3 runs (70 to 210 atoms): 104 to 1,222 s each on 16 vCPUs (Intel Xeon).", "r²SCAN+rVV10 single point of a slab in our DFT code, 3 runs (70 to 210 atoms): 55 to 587 s each on 16 vCPUs (AMD EPYC)."]}